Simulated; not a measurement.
{"material": "P4₂/mbc SeO₂(100) on C2/c Ta₂O₅(100)", "family": "junctions of semiconductors and insulators", "design": {"substrate": "Ta2O5", "film": "SeO2", "fit": 1}, "method": "One abrupt interface between two stoichiometric slabs in vacuum, at 0 K, with the film strained to the substrate. Indices are on the axes of each space group's standard setting. Each crystal was relaxed beforehand in r²SCAN+rVV10 in VASP. The learned potential PET-MAD ranked its faces and endings, and with D3 chose the arrangement, and but for magnetic metals and some other magnets set the film's thinning and inner displacements and each slab's far face, which DFT holds as they are. r²SCAN+rVV10 in our DFT code (PAW, 480 eV, dipole correction) relaxed up to 6 Å on each side of the interface, and the same atoms of each slab alone, for up to three pairs of endings. The values are those of the pair with the highest work of separation less the cost of its two cuts, which is the potential's less what the bare slabs gain in DFT. Band edges are those of the unstrained bulk crystals in HSE06, plus any spin–orbit shift from r²SCAN in VASP, lined up by the atoms' potentials in each slab's middle, and followed to the interface along any field there.", "check_against_measurements": {"summary": "The valence offsets were compared with published measurements on 103 pairs, whatever face was measured, and the conduction offsets on 40, many of them derived from measured gaps. They were 0.91 and 0.93 eV off (root mean square). Half of the valence offsets were within 0.38 eV, but 19 missed by over 1 eV, and the worst by 3.9 eV. Sorted afterwards, those with a face that is said to be made neutral by a partly filled plane, or with a warning of a field, did no better than predicting no change, and those with a gap of over 6 eV were about 1.2 eV off. The work and the dipole are unchecked. About a fifth of the library was added after this comparison: most of its magnets, ordered alloys and semimetals, every crystal of over 24 atoms, and those with Pr, Nd or a noble gas.", "properties": {"valence offset": {"bar": "missed, with a mean error in a change of 0.92 eV, against a bar of 0.35 and 1.76 for predicting no change", "least_change_taken_as_resolved": "0.95 eV"}, "conduction offset": {"bar": "missed, with a mean error in a change of 0.70 eV, against a bar of 0.35 and 1.42 for predicting no change", "least_change_taken_as_resolved": "0.95 eV"}}}, "known_limit": "Our DFT code often warns that a k-mesh, which is shifted off Γ, lacks the crystal's symmetry. For 107 bulk crystals with that warning, the HSE06 gaps were within 0.1 eV of VASP's. Its effect on the slabs is untested.", "warnings": ["This is the B form of Ta₂O₅, which is made under pressure, and not the form of usual films.", "Nothing tests how far the two crystals would react in time, or whether this interface could be grown. Other faces, endings or oxygen contents can give very different values."], "substrate": {"formula": "Ta2O5", "space_group": "C2/c", "lattice_lengths_A": [12.798, 4.838, 5.511], "face": "(100)", "cells_in_the_ending": 1, "outer_planes_before_relaxing": "O₂, Ta₂ at 0.8 Å, O₂ at 1.2 Å, O₂ at 2.5 Å", "on_the_relaxed_bare_face": "each element's outermost atom lies at a depth of 0.0 Å for O and 0.8 Å for Ta", "hse06_gap_eV": 4.69, "r2scan_rvv10_gap_without_spin_orbit_coupling_eV": 3.68, "spin_orbit_coupling_included": true, "bare_ionisation_energy_eV": 8.86, "bare_electron_affinity_eV": 4.18}, "film": {"formula": "SeO2", "space_group": "P4_2/mbc", "lattice_lengths_A": [8.244, 8.244, 5.059], "face": "(100)", "cells_in_the_ending": 1, "outer_planes_before_relaxing": "O, SeO₂ at 1.6 Å, SeO at 2.1 Å, SeO at 3.1 Å", "on_the_relaxed_bare_face": "each element's outermost atom lies at a depth of 0.0 Å for O and 1.6 Å for Se", "note": "The lattice lengths are the unstrained crystal's, and the bare levels the strained film's.", "hse06_gap_eV": 5.02, "r2scan_rvv10_gap_without_spin_orbit_coupling_eV": 4.0, "spin_orbit_coupling_included": true, "bare_ionisation_energy_eV": 9.24, "bare_electron_affinity_eV": 4.22}, "fit": "2 cells of SeO₂(100) on 3 of Ta₂O₅(100), with [001] along [010], in 80.0 Å² and 246 atoms; the film is strained by +0.3% and −4.4% in the plane and +2.7% along its normal", "values": {"valence_offset_eV": -1.12, "conduction_offset_eV": -0.79, "work_of_separation_J_per_m2": 0.5, "shortest_distance_across_A": 2.22, "interface_dipole_eV": -0.74, "alignment": "staggered (type II), with the lower conduction edge in SeO₂ and the higher valence edge in Ta₂O₅"}, "standard_errors": {}, "definitions": {"valence_offset_eV": "The film's valence edge less the substrate's.", "conduction_offset_eV": "The film's conduction edge less the substrate's.", "work_of_separation_J_per_m2": "The energy to part the interface into two relaxed slabs, with the film still strained.", "shortest_distance_across_A": "The shortest distance between an atom of the substrate and one of the film.", "interface_dipole_eV": "How far joining raises the film's levels against the substrate's, from where a common vacuum level puts them."}, "search": ["the learned potential PET-MAD, with D3's dispersion, relaxed 32 placings, and has a work of separation of 0.49 J/m² for this one", "Ta₂O₅ ends, before relaxing and in one cell of its face, in O₂, Ta₂ at 0.8 Å, O₂ at 1.2 Å, O₂ at 2.5 Å", "SeO₂ ends, before relaxing and in one cell of its face, in O, SeO₂ at 1.6 Å, SeO at 2.1 Å, SeO at 3.1 Å"], "other_endings": [], "bonding": "shortest distance across 2.22 Å (O–Ta, the film's atom first); contacts within 1.17 times their covalent radii and 0.7 Å of both atoms' shortest: O–Ta 2.5 per nm² at 2.22–2.23 Å", "structure": {"cell_A": [[4.838, 0.0, 0.0], [0.0, 16.533, 0.0], [0.0, 0.0, 56.0]], "symbols": "O O Ta Ta O O O O O O Ta Ta O O O O Ta Ta O O O O O O Ta Ta O O O O Ta Ta O O O O O O Ta Ta O O O O Ta Ta O O O O O O Ta Ta O O O O Ta Ta O O O O O O Ta Ta O O O O Ta Ta O O O O O O Ta Ta O O O O Ta Ta O O O O O O Ta Ta O O O O Ta Ta O O O O O O Ta Ta O O O O Ta Ta O O O O O O Ta Ta O O O Se O O O Se Se O O O Se O O Se O O O Se Se O O O Se O O Se O O O Se Se O O O Se O O Se O O O Se Se O O O Se O O Se O O O Se Se O O O Se O O Se O O O Se Se O O O Se O O Se O O O Se Se O O O Se O O Se O O O Se Se O O O Se O O Se O O O Se Se O O O Se O O Se O O O Se Se O O O Se O", "substrate_atoms": 126, "positions_from_the_learned_potential_A": [[0.14, 5.14, 7.49], [4.69, 2.39, 7.48], [1.07, 3.65, 8.29], [3.75, 0.89, 8.29], [2.27, 2.12, 8.3], [2.56, 4.88, 8.3], [4.34, 0.99, 10.09], [0.49, 3.74, 10.09], [2.7, 2.86, 11.43], [2.14, 0.11, 11.43], [3.64, 1.34, 11.82], [1.2, 4.09, 11.82], [4.49, 5.05, 12.63], [0.35, 2.29, 12.63], [2.77, 1.22, 13.74], [2.07, 3.98, 13.74], [3.61, 4.94, 14.56], [1.23, 2.19, 14.56], [4.56, 3.41, 14.94], [0.27, 0.66, 14.94], [1.96, 2.55, 16.29], [2.88, 5.3, 16.29], [0.27, 4.44, 17.63], [4.56, 1.68, 17.63], [1.23, 2.91, 18.02], [3.61, 0.15, 18.02], [2.07, 1.12, 18.83], [2.77, 3.88, 18.83], [0.34, 2.81, 19.94], [4.49, 0.05, 19.92], [1.2, 1.02, 20.75], [3.66, 3.77, 20.82], [2.13, 4.99, 21.14], [2.69, 2.23, 21.14], [4.32, 4.1, 22.54], [0.45, 1.35, 22.46], [2.52, 0.23, 24.35], [2.31, 2.93, 24.07], [3.69, 4.24, 24.4], [1.07, 1.47, 24.24], [4.75, 2.71, 25.15], [0.23, 5.47, 25.02], [0.14, 10.65, 7.49], [4.69, 7.9, 7.48], [1.07, 9.16, 8.29], [3.75, 6.4, 8.29], [2.27, 7.63, 8.3], [2.56, 10.39, 8.3], [4.34, 6.5, 10.09], [0.49, 9.25, 10.09], [2.7, 8.37, 11.43], [2.14, 5.62, 11.43], [3.64, 6.85, 11.82], [1.2, 9.61, 11.82], [4.49, 10.56, 12.63], [0.35, 7.8, 12.63], [2.77, 6.73, 13.74], [2.07, 9.49, 13.74], [3.61, 10.45, 14.56], [1.23, 7.7, 14.56], [4.56, 8.93, 14.94], [0.27, 6.17, 14.94], [1.96, 8.06, 16.29], [2.88, 10.81, 16.29], [0.27, 9.95, 17.63], [4.56, 7.19, 17.63], [1.23, 8.42, 18.02], [3.61, 5.66, 18.02], [2.07, 6.63, 18.83], [2.77, 9.39, 18.83], [0.35, 8.31, 19.92], [4.49, 5.56, 19.94], [1.2, 6.52, 20.75], [3.64, 9.28, 20.74], [2.15, 10.5, 21.15], [2.7, 7.75, 21.14], [4.39, 9.61, 22.46], [0.48, 6.92, 22.46], [2.63, 5.81, 24.07], [2.31, 8.5, 24.35], [3.77, 9.73, 24.24], [1.1, 6.98, 24.24], [4.72, 8.23, 25.07], [0.08, 10.97, 25.16], [0.14, 16.16, 7.49], [4.69, 13.41, 7.48], [1.07, 14.67, 8.29], [3.75, 11.91, 8.29], [2.27, 13.14, 8.3], [2.56, 15.9, 8.3], [4.34, 12.01, 10.09], [0.49, 14.76, 10.09], [2.7, 13.89, 11.43], [2.14, 11.13, 11.43], [3.64, 12.36, 11.82], [1.2, 15.12, 11.82], [4.49, 16.07, 12.63], [0.35, 13.31, 12.63], [2.77, 12.24, 13.74], [2.07, 15.0, 13.74], [3.61, 15.97, 14.56], [1.23, 13.21, 14.56], [4.56, 14.44, 14.94], [0.27, 11.68, 14.94], [1.96, 13.57, 16.29], [2.88, 16.33, 16.29], [0.27, 15.46, 17.63], [4.56, 12.7, 17.63], [1.23, 13.93, 18.02], [3.61, 11.17, 18.02], [2.07, 12.14, 18.83], [2.77, 14.9, 18.83], [0.35, 13.82, 19.94], [4.5, 11.07, 19.94], [1.18, 12.04, 20.82], [3.64, 14.79, 20.75], [2.13, 16.01, 21.14], [2.7, 13.26, 21.14], [4.35, 15.19, 22.46], [0.52, 12.36, 22.54], [2.53, 11.19, 24.08], [2.2, 14.07, 24.06], [3.74, 15.25, 24.24], [1.15, 12.51, 24.4], [4.61, 13.74, 25.02], [0.11, 16.5, 25.07], [2.69, 9.28, 48.52], [2.51, 9.41, 46.95], [3.59, 10.88, 46.49], [1.17, 10.65, 46.86], [4.8, 8.02, 46.44], [0.04, 6.44, 46.11], [0.12, 10.65, 45.43], [0.28, 3.97, 44.96], [1.56, 6.51, 45.2], [3.89, 6.33, 44.6], [2.57, 5.08, 44.62], [2.47, 10.25, 44.02], [2.35, 5.05, 43.02], [2.42, 10.03, 42.41], [3.62, 8.71, 42.28], [1.2, 8.73, 42.31], [4.84, 11.31, 42.09], [0.0, 4.62, 41.73], [0.0, 8.76, 40.98], [0.0, 7.18, 40.61], [1.21, 4.6, 40.41], [3.64, 4.61, 40.4], [2.42, 5.91, 40.33], [2.42, 9.15, 39.78], [2.43, 6.13, 38.7], [2.42, 9.37, 38.15], [3.64, 10.67, 38.07], [1.21, 10.68, 38.07], [0.01, 8.11, 37.85], [0.0, 6.52, 37.5], [0.01, 10.65, 36.74], [0.01, 3.97, 36.38], [1.21, 6.54, 36.17], [3.63, 6.55, 36.18], [2.42, 5.24, 36.09], [2.43, 10.26, 35.54], [2.42, 5.01, 34.46], [2.42, 10.05, 33.91], [3.63, 8.73, 33.82], [1.22, 8.73, 33.82], [4.84, 11.31, 33.62], [0.0, 4.62, 33.26], [0.0, 8.76, 32.51], [4.83, 7.17, 32.13], [1.2, 4.62, 31.9], [3.62, 4.58, 31.94], [2.43, 5.91, 31.89], [2.22, 9.16, 31.17], [2.49, 6.21, 30.28], [2.5, 9.07, 29.57], [3.85, 10.28, 29.61], [1.53, 10.47, 28.83], [0.29, 8.01, 29.17], [0.24, 6.38, 28.93], [4.76, 10.5, 28.06], [0.2, 3.86, 28.03], [1.43, 6.27, 27.61], [3.8, 6.38, 27.71], [2.66, 4.98, 27.81], [2.71, 4.31, 26.33], [2.69, 1.01, 48.52], [2.51, 1.15, 46.95], [3.59, 2.61, 46.49], [1.17, 2.38, 46.86], [4.8, 16.29, 46.44], [0.04, 14.7, 46.11], [0.12, 2.38, 45.43], [0.28, 12.23, 44.96], [1.56, 14.77, 45.2], [3.89, 14.6, 44.6], [2.57, 13.34, 44.62], [2.47, 1.99, 44.02], [2.35, 13.32, 43.02], [2.42, 1.77, 42.41], [3.62, 0.44, 42.28], [1.2, 0.46, 42.31], [4.84, 3.04, 42.09], [0.0, 12.89, 41.73], [0.0, 0.5, 40.98], [0.0, 15.44, 40.61], [1.21, 12.87, 40.41], [3.64, 12.87, 40.4], [2.42, 14.18, 40.33], [2.42, 0.88, 39.78], [2.43, 14.4, 38.7], [2.42, 1.1, 38.15], [3.64, 2.41, 38.07], [1.21, 2.41, 38.07], [0.01, 16.37, 37.85], [0.0, 14.79, 37.5], [0.01, 2.38, 36.74], [0.01, 12.23, 36.38], [1.21, 14.81, 36.17], [3.63, 14.81, 36.18], [2.42, 13.5, 36.09], [2.43, 2.0, 35.54], [2.42, 13.27, 34.46], [2.42, 1.78, 33.91], [3.63, 0.46, 33.82], [1.22, 0.46, 33.82], [4.84, 3.04, 33.62], [0.0, 12.89, 33.26], [0.0, 0.5, 32.51], [0.01, 15.44, 32.13], [1.23, 12.84, 31.95], [3.65, 12.89, 31.9], [2.41, 14.18, 31.89], [2.62, 0.88, 31.17], [2.35, 14.47, 30.28], [2.34, 0.8, 29.57], [3.31, 2.2, 28.83], [0.99, 2.01, 29.61], [4.55, 16.27, 29.17], [4.59, 14.65, 28.94], [0.08, 2.24, 28.07], [4.64, 12.12, 28.02], [1.04, 14.65, 27.71], [3.41, 14.54, 27.6], [2.18, 13.25, 27.81], [2.13, 12.59, 26.33]], "relaxed_positions_A": [[0.14, 5.14, 7.49], [4.69, 2.39, 7.48], [1.07, 3.65, 8.29], [3.75, 0.89, 8.29], [2.27, 2.12, 8.3], [2.56, 4.88, 8.3], [4.34, 0.99, 10.09], [0.49, 3.74, 10.09], [2.7, 2.86, 11.43], [2.14, 0.11, 11.43], [3.64, 1.34, 11.82], [1.2, 4.09, 11.82], [4.49, 5.05, 12.63], [0.35, 2.29, 12.63], [2.77, 1.22, 13.74], [2.07, 3.98, 13.74], [3.61, 4.94, 14.56], [1.23, 2.19, 14.56], [4.56, 3.41, 14.94], [0.27, 0.66, 14.94], [1.96, 2.55, 16.29], [2.88, 5.3, 16.29], [0.27, 4.44, 17.63], [4.56, 1.68, 17.63], [1.23, 2.91, 18.02], [3.61, 0.15, 18.02], [2.07, 1.12, 18.83], [2.77, 3.88, 18.83], [0.34, 2.81, 19.95], [4.49, 0.05, 19.93], [1.19, 1.02, 20.74], [3.65, 3.77, 20.79], [2.14, 5.0, 21.15], [2.68, 2.24, 21.15], [4.33, 4.07, 22.54], [0.43, 1.33, 22.46], [2.52, 0.19, 24.3], [2.3, 2.89, 24.08], [3.7, 4.21, 24.35], [1.06, 1.44, 24.23], [4.73, 2.66, 25.18], [0.21, 5.43, 25.03], [0.14, 10.65, 7.49], [4.69, 7.9, 7.48], [1.07, 9.16, 8.29], [3.75, 6.4, 8.29], [2.27, 7.63, 8.3], [2.56, 10.39, 8.3], [4.34, 6.5, 10.09], [0.49, 9.25, 10.09], [2.7, 8.37, 11.43], [2.14, 5.62, 11.43], [3.64, 6.85, 11.82], [1.2, 9.61, 11.82], [4.49, 10.56, 12.63], [0.35, 7.8, 12.63], [2.77, 6.73, 13.74], [2.07, 9.49, 13.74], [3.61, 10.45, 14.56], [1.23, 7.7, 14.56], [4.56, 8.93, 14.94], [0.27, 6.17, 14.94], [1.96, 8.06, 16.29], [2.88, 10.81, 16.29], [0.27, 9.95, 17.63], [4.56, 7.19, 17.63], [1.23, 8.42, 18.02], [3.61, 5.66, 18.02], [2.07, 6.63, 18.83], [2.77, 9.39, 18.83], [0.35, 8.32, 19.93], [4.49, 5.56, 19.95], [1.2, 6.52, 20.74], [3.64, 9.28, 20.74], [2.16, 10.51, 21.15], [2.69, 7.76, 21.14], [4.41, 9.6, 22.46], [0.47, 6.89, 22.47], [2.6, 5.75, 24.08], [2.32, 8.45, 24.3], [3.78, 9.7, 24.23], [1.08, 6.96, 24.24], [4.72, 8.19, 25.1], [0.11, 10.92, 25.18], [0.14, 16.16, 7.49], [4.69, 13.41, 7.48], [1.07, 14.67, 8.29], [3.75, 11.91, 8.29], [2.27, 13.14, 8.3], [2.56, 15.9, 8.3], [4.34, 12.01, 10.09], [0.49, 14.76, 10.09], [2.7, 13.89, 11.43], [2.14, 11.13, 11.43], [3.64, 12.36, 11.82], [1.2, 15.12, 11.82], [4.49, 16.07, 12.63], [0.35, 13.31, 12.63], [2.77, 12.24, 13.74], [2.07, 15.0, 13.74], [3.61, 15.97, 14.56], [1.23, 13.21, 14.56], [4.56, 14.44, 14.94], [0.27, 11.68, 14.94], [1.96, 13.57, 16.29], [2.88, 16.33, 16.29], [0.27, 15.46, 17.63], [4.56, 12.7, 17.63], [1.23, 13.93, 18.02], [3.61, 11.17, 18.02], [2.07, 12.14, 18.83], [2.77, 14.9, 18.83], [0.35, 13.83, 19.95], [4.5, 11.07, 19.95], [1.18, 12.04, 20.79], [3.64, 14.79, 20.74], [2.14, 16.02, 21.14], [2.7, 13.27, 21.15], [4.37, 15.16, 22.47], [0.51, 12.34, 22.54], [2.54, 11.15, 24.08], [2.24, 14.01, 24.08], [3.76, 15.23, 24.24], [1.13, 12.48, 24.35], [4.63, 13.69, 25.03], [0.12, 16.46, 25.1], [2.68, 9.32, 48.35], [2.5, 9.46, 46.78], [3.59, 10.92, 46.32], [1.17, 10.69, 46.69], [4.8, 8.06, 46.28], [0.04, 6.48, 45.94], [0.12, 10.69, 45.26], [0.27, 4.01, 44.8], [1.56, 6.55, 45.03], [3.89, 6.37, 44.44], [2.57, 5.12, 44.46], [2.47, 10.29, 43.86], [2.35, 5.09, 42.85], [2.42, 10.08, 42.25], [3.62, 8.75, 42.11], [1.2, 8.77, 42.15], [4.84, 11.35, 41.93], [0.0, 4.67, 41.56], [0.0, 8.8, 40.81], [0.0, 7.22, 40.45], [1.21, 4.64, 40.24], [3.64, 4.65, 40.23], [2.42, 5.95, 40.16], [2.42, 9.19, 39.61], [2.43, 6.17, 38.53], [2.42, 9.41, 37.98], [3.64, 10.71, 37.9], [1.21, 10.72, 37.9], [0.01, 8.15, 37.69], [0.0, 6.56, 37.33], [0.0, 10.69, 36.58], [0.01, 4.01, 36.22], [1.21, 6.58, 36.01], [3.63, 6.59, 36.01], [2.42, 5.28, 35.93], [2.42, 10.3, 35.38], [2.41, 5.05, 34.3], [2.42, 10.09, 33.74], [3.62, 8.77, 33.66], [1.22, 8.77, 33.66], [4.84, 11.35, 33.46], [0.0, 4.67, 33.09], [0.0, 8.8, 32.34], [4.83, 7.21, 31.99], [1.2, 4.68, 31.76], [3.61, 4.63, 31.8], [2.43, 5.98, 31.75], [2.18, 9.17, 31.05], [2.5, 6.3, 30.16], [2.47, 9.12, 29.44], [3.82, 10.3, 29.51], [1.5, 10.5, 28.73], [0.26, 8.05, 29.04], [0.23, 6.42, 28.81], [4.73, 10.54, 27.93], [0.22, 3.89, 27.96], [1.42, 6.3, 27.5], [3.79, 6.38, 27.6], [2.64, 4.98, 27.76], [2.7, 4.24, 26.34], [2.68, 1.05, 48.35], [2.5, 1.19, 46.78], [3.59, 2.66, 46.32], [1.17, 2.42, 46.69], [4.8, 16.33, 46.28], [0.04, 14.74, 45.94], [0.12, 2.42, 45.26], [0.27, 12.27, 44.8], [1.56, 14.82, 45.03], [3.89, 14.64, 44.44], [2.57, 13.39, 44.46], [2.47, 2.03, 43.86], [2.35, 13.36, 42.85], [2.42, 1.81, 42.25], [3.62, 0.48, 42.11], [1.2, 0.5, 42.15], [4.84, 3.08, 41.93], [0.0, 12.93, 41.56], [0.0, 0.54, 40.81], [0.0, 15.48, 40.45], [1.21, 12.91, 40.24], [3.64, 12.91, 40.23], [2.42, 14.22, 40.16], [2.42, 0.92, 39.61], [2.43, 14.44, 38.53], [2.42, 1.14, 37.98], [3.64, 2.45, 37.9], [1.21, 2.45, 37.9], [0.01, 16.41, 37.69], [0.0, 14.83, 37.33], [0.0, 2.42, 36.58], [0.01, 12.27, 36.22], [1.21, 14.85, 36.01], [3.63, 14.85, 36.01], [2.42, 13.54, 35.93], [2.42, 2.04, 35.38], [2.41, 13.32, 34.3], [2.42, 1.82, 33.74], [3.62, 0.51, 33.66], [1.22, 0.5, 33.66], [4.84, 3.08, 33.46], [0.0, 12.93, 33.09], [0.0, 0.54, 32.34], [0.01, 15.47, 31.99], [1.23, 12.89, 31.81], [3.64, 12.94, 31.76], [2.41, 14.25, 31.76], [2.66, 0.9, 31.06], [2.34, 14.56, 30.16], [2.38, 0.85, 29.45], [3.34, 2.24, 28.73], [1.03, 2.04, 29.52], [4.58, 16.31, 29.03], [4.61, 14.69, 28.81], [0.11, 2.27, 27.94], [4.62, 12.16, 27.95], [1.05, 14.64, 27.6], [3.42, 14.56, 27.5], [2.2, 13.25, 27.76], [2.14, 12.5, 26.33]], "largest_force_eV_per_A": 0.126}, "run_times": ["structure search with the learned potential PET-MAD and D3 (246 atoms): 907 s on 16 vCPUs (AMD EPYC).", "r²SCAN+rVV10 potentials and edges of a bulk crystal in our DFT code, 2 runs (14 to 24 atoms): 6 to 9 s each on 16 vCPUs (AMD EPYC, Intel Xeon).", "HSE06 band edges of a bulk crystal in our DFT code, 2 runs (14 to 24 atoms): 10 to 14 s each on 16 vCPUs (AMD EPYC).", "r²SCAN+rVV10 relaxation of a slab in our DFT code, 3 runs (120 to 246 atoms): 138 to 2,357 s each on 16 vCPUs (AMD EPYC, Intel Xeon).", "r²SCAN+rVV10 single point of a slab in our DFT code (246 atoms): 230 s on 60 vCPUs (AMD EPYC).", "r²SCAN+rVV10 single point of a slab in our DFT code, 2 runs (120 to 126 atoms): 136 to 142 s each on 16 vCPUs (Intel Xeon)."]}